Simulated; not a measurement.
{"formula": "Ca5Sb4", "space_group": "Cmce", "property": "orbital make-up of the electronic states", "method": {"name": "r²SCAN+rVV10, with Löwdin's projections of the states", "program": "our DFT code", "known_error": "In our tests on 61 crystals, our DFT code and VASP agreed within 0.05 eV on a centre and 1 point on a share nine times in ten, but another choice of orbitals often changes a share by 10 to 60% of itself, and typically moves a centre by 0.1 eV, or by 0.3 for an early metal's d and 0.7 for a metal's p."}, "notes": ["Our DFT code projects the states on free atoms' orbitals, made orthogonal by Löwdin's method, and our own script averages over energy, so counts and shares are approximate.", "A shell's centre is the mean energy of the middle 80% of its filled states, over all its element's atoms, and its marks are the means around their 10% and 90% points. Its count includes its share of the bonds, so a formally empty shell has one too.", "Energies are from the Fermi level, and states are counted down to −17 eV. A shell may have gaps between its marks, so its centre is a mean and needn't be a level. Weight in a distant band can pull a mark far out, and the centre too.", "Densities of states are of both spins, and are converged to about 5%, except beside narrow peaks and in dips. Those at the Fermi level are averaged over about 0.1 eV, so beside a steep edge they take in its tail.", "The rest of the states lies in shells that aren't named, such as most elements' outer s, or in no orbital, as between the atoms. Most metals' empty p shells aren't projected on, so their neighbours' counts and shares take in part of that weight.", "The empty d shell of Ca is projected on for the shares, and not for the counts.", "The d shell of Ca is wide enough to take in part of the neighbours' states, so its weight at the Fermi level can be too high.", "These states are calculated without spin–orbit coupling, which would split Sb 5p."], "caution": "The crystal's structure or ground state is in some doubt; see the notes after the results.", "values": {"filled_shells": {"Sb 5s": {"electrons_per_atom": 1.8, "centre_eV": -8.95, "lower_mark_eV": -10.7, "upper_mark_eV": -7.4}, "Sb 5p": {"electrons_per_atom": 4.7, "centre_eV": -2.1, "lower_mark_eV": -3.8, "upper_mark_eV": -0.7}}, "states_at_the_fermi_level_per_eV_per_atom": 0.054, "mean_states_per_eV_per_atom_in_ranges_from_the_fermi_level": {"−1.5 to 0 eV": 0.52, "−0.3 to 0 eV": 0.05, "0 to 0.3 eV": 0.34, "0 to 1.5 eV": 0.2}, "shares_at_the_fermi_level_percent": {"Sb 5p": 47, "Ca 3d": 37, "Sb 5s": 6, "the rest": 10}, "states_at_the_fermi_level_per_eV_per_atom_of_its_element": {"Ca 3d": 0.036, "Sb 5s": 0.007, "Sb 5p": 0.058}}, "structure": {"cell": {"a": 16.176, "b": 8.197, "c": 8.212}, "sites": [["Ca", "4a", 0, 0, 0], ["Ca", "16g", 0.1462, 0.1684, 0.3351], ["Sb", "8d", 0.1987, 0, 0], ["Sb", "8f", 0, 0.1234, 0.6236]], "relaxed_in": "r²SCAN+rVV10", "starting_structure": "a guess, made by putting other elements into another crystal's structure, and relaxing or resizing it with learned potentials"}, "ground_state": {"method": "r²SCAN+rVV10", "program": "our DFT code", "energy_above_hull_meV_per_atom": 0, "magnetic_order": "none"}, "notes_on_the_results": {"notes": ["Within 1.5 eV of the Fermi level the density of states, per eV and atom and averaged over about 0.1 eV, is highest (0.83) at −0.80 eV. It stays above half of that from −2.98 to −0.48 eV, which reaches beyond those 1.5 eV. Within 1.5 eV of the Fermi level it is lowest (0.023) at +1.15 eV.", "The remaining notes are on the crystal's structure and ground state.", "The crystal's relaxation began in space group Pnma with 36 atoms in the primitive cell, and ended within 0.03 Å of the higher symmetry of space group Cmce.", "The ground state's bands, in r²SCAN+rVV10, touch or overlap only slightly, and that functional can close a real gap."]}, "run_times": {"this_property": ["Our DFT code, r²SCAN+rVV10 single point with density of states, 2 runs (18 atoms, 4×4×4 k-mesh, 648-point k-mesh for the density of states): 1.8 to 1.9 min each on 16 vCPUs (Intel Xeon).", "Of these, the runs added for the analysis of the shells (methods run: r²SCAN+rVV10) used 28 vCPU-minutes.", "Of these, the runs added for the analysis of the Fermi level (methods run: r²SCAN+rVV10) used 30 vCPU-minutes.", "A calculation may also rest on runs that weren't added for it."]}}